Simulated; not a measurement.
{"subject": "Diffusion of C as an interstitial along the coincidence interface of Al3Sc(111) with Ti-terminated TiN(111)", "series": ["Interstitials diffusing along the coincidence interface of Al3Sc(111) with Ti-terminated TiN(111), in which the moving element changes", "Diffusion of C as an interstitial along interfaces of Al3Sc (L12), in which the liner or cap changes"], "method": "Plane-wave PAW r²SCAN, at a cutoff of 510 eV, with no spin–orbit coupling, zero-point energy, tunnelling or entropy. The periodic cell has 156 sites and one defect, 10.0 Å from its images. Its size is fixed, as are the atoms at its second interface, 14.3 Å away through the Al3Sc and 9.7 Å on the other side. The perfect crystal's cell has 108 sites, and meshes that are about as dense. A learned potential proposed the defect's forms and the hops between them, some of several atoms at once, from 4.5 Å into the Al3Sc, where heights are negative, to 1.0 Å beyond the interface. The guest wasn't tried on the sites of the TiN or inside that, where it may lie lower. An optimiser of ours then relaxed on r²SCAN's forces the forms that might be lowest, and the forms and saddles of the lowest routes, aiming at 0.03 eV/Å, on 4 k-points and with a Gaussian smearing of 0.25 eV. Those runs had no spin. Hops in which atoms pass from site to site in a ring round the cell, or that take an antisite about half its width from the rest of the defect, were left out. Each relaxed hop was traced from end to end, in steps that move no atom by more than about 1 Å, so a short one may have no points but its ends and its top. No frequencies were calculated. Each energy is a single point on 28 k-points, with a search for lower electronic states, extrapolated from a smearing of 0.15 eV. There the program solves a few k-points and interpolates to the rest, and the search's trials take a coarser mesh. The other methods are such single points on r²SCAN's deciding structures, on 28 k-points, scaled to their own volume of Al3Sc: PBEsol (480 eV, lengths × 0.9961) and RPBE (480 eV, lengths × 1.0128). Lengths, charges and moments are r²SCAN's. A route is a chain of hops that carries C on without end, at least partly along the named direction, and its migration barrier is its highest point over that defect's lowest form. Each migration barrier counts from the lowest state in its own cell, so where the interface binds the mover it can have a higher one than the crystal and still carry more.", "known_errors": "In random cases without a gap, a second search, twice as hard and on another potential, changed the easiest direction's value by 0.03 eV on average (2% of the mean value), and by over 0.1 eV in 4 of 32, and the other direction's by 0.02 eV on average (1% of the mean value), and by over 0.1 eV in 3 of 32. In tests, mostly of metals' grain boundaries, a new search in a cell of about twice the area changed the easiest direction's value by 0.15 eV on average (8% of the mean value), and by over 0.1 eV in 7 of 12, and the other direction's by 0.13 eV on average (6% of the mean value), and by over 0.1 eV in 3 of 11. One ordered boundary or interface at 0 K isn't a real one, which is more disordered and has many routes.", "lab_check": "This sort missed its lab check, of activation energies along wires' interfaces. Differences between liners or caps were off by 0.39 eV, or 128% of their measured size. Real liners and caps are often amorphous, and ours are crystals.", "clean_interface": {"method": "r²SCAN", "surface_cells_of_wire_and_partner": [1, 4], "angle_between_their_shortest_lattice_vectors_deg": 0.0, "wire_strain_percent": 0, "partner_principal_strains_percent": [-3.4, -3.4], "wire_thickness_A": 14.3, "partner_thickness_A": 9.7, "wire_atoms_in_a_full_layer": 12, "wire_atoms_added_at_the_interface": 0, "wires_outer_layers": [{"atoms": 12, "spacing_from_the_partners_first_layer_A": 2.33}], "pairs_across_the_interface": {"Al-N": {"shortest_A": 3.82}, "Al-Ti": {"shortest_A": 2.82, "within_3.37_A": {"pairs_per_nm2": 31.1, "mean_A": 2.82}}, "Sc-N": {"shortest_A": 4.02}, "Sc-Ti": {"shortest_A": 3.0, "within_3.96_A": {"pairs_per_nm2": 10.4, "mean_A": 3.0}}}, "work_of_separation_J_m2": 3.97, "work_of_parting_one_layer_within_the_wire_J_m2": 2.72, "found_by": "learned potentials' searches over translations and the number of the wire's formula units, with the lowest forms relaxed in r²SCAN. The orientation and termination were chosen, and the interface was kept sharp."}, "in_the_perfect_crystal": [{"defect": "C as an interstitial", "searched": {"PET-MAD": {"starts": 29, "forms": 3, "paths": 36}, "r²SCAN": {"forms": 3, "paths": 3}}, "forms": [{"form": "A", "C": {"neighbours_A": {"Al": [2.03, 2.03, 2.03, 2.03], "Sc": [2.17, 2.17]}, "next_atom_beyond_those_A": 3.58, "Voronoi_volume_A3": 8.9, "Bader_charge_e": -3.26}, "over_the_lowest_form_eV": {"r²SCAN": 0.0}}, {"form": "B", "C": {"neighbours_A": {"Al": [1.88, 1.88, 2.11, 2.12]}, "next_atom_beyond_those_A": 2.43, "Voronoi_volume_A3": 9.7, "Bader_charge_e": -3.13}, "over_the_lowest_form_eV": {"r²SCAN": 1.51}}], "main_hops": [{"hop": 1, "between_forms": ["B", "B"], "atoms_that_move_A": [["C", 1.8]], "C_at_the_top": {"neighbours_A": {"Al": [1.91, 2.14, 2.17, 2.17, 2.21]}, "next_atom_beyond_those_A": 3.0, "Voronoi_volume_A3": 10.8}, "top_over_its_two_ends_eV": {"r²SCAN": [0.3, 0.3]}, "top_over_the_lowest_form_eV": {"r²SCAN": 1.81}}, {"hop": 2, "between_forms": ["A", "B"], "atoms_that_move_A": [["C", 1.61]], "C_at_the_top": {"neighbours_A": {"Al": [1.87, 1.87, 2.37], "Sc": [2.14, 2.33]}, "next_atom_beyond_those_A": 2.91, "Voronoi_volume_A3": 10.5, "Bader_charge_e": -2.75}, "top_over_its_two_ends_eV": {"r²SCAN": [1.98, 0.47]}, "top_over_the_lowest_form_eV": {"r²SCAN": 1.98}}], "lowest_route_in_any_direction": {"hops_in_a_repeat": 3, "repeat_A": 4.09, "highest_hop": 2, "migration_barrier_eV": {"r²SCAN": 1.98, "PBEsol": 1.91, "RPBE": 1.75}}}], "at_the_interface": [{"defect": "C as an interstitial", "searched": {"PET-MAD": {"starts": 71, "forms": 11, "paths": 67}, "r²SCAN": {"forms": 3, "paths": 4, "further_tops_looked_at": 2}}, "forms": [{"form": "A", "C": {"height_A": -0.16, "neighbours_A": {"Al": [1.99, 1.99], "Ti": [2.1, 2.12, 2.12], "Sc": [2.13]}, "next_atom_beyond_those_A": 2.62, "Voronoi_volume_A3": 8.9}, "over_the_lowest_form_eV": {"r²SCAN": 0.0}}, {"form": "B", "C": {"height_A": -0.22, "neighbours_A": {"Al": [1.99, 1.99, 1.99], "Ti": [2.14, 2.14, 2.14]}, "next_atom_beyond_those_A": 2.66, "Voronoi_volume_A3": 8.8}, "over_the_lowest_form_eV": {"r²SCAN": 0.77}}, {"form": "C", "C": {"height_A": -0.23, "neighbours_A": {"Al": [1.85], "Ti": [1.89]}, "next_atom_beyond_those_A": 2.19, "Voronoi_volume_A3": 10.2}, "atoms_between_sites": ["Al", "C"], "over_the_lowest_form_eV": {"r²SCAN": 1.61}}], "main_hops": [{"hop": 1, "between_forms": ["C", "B"], "atoms_that_move_A": [["C", 1.28]], "C_at_the_top": {"height_A": -0.23, "neighbours_A": {"Al": [1.85], "Ti": [1.89]}, "next_atom_beyond_those_A": 2.19, "Voronoi_volume_A3": 10.2}, "top": "Its higher end, as no barrier was found between the two.", "top_over_its_two_ends_eV": {"r²SCAN": [0.0, 0.84]}, "top_over_the_lowest_form_eV": {"r²SCAN": 1.61}}, {"hop": 2, "between_forms": ["A", "C"], "atoms_that_move_A": [["C", 1.62]], "C_at_the_top": {"height_A": -0.17, "neighbours_A": {"Al": [1.86], "Ti": [1.89]}, "next_atom_beyond_those_A": 2.23, "Voronoi_volume_A3": 10.4}, "top_over_its_two_ends_eV": {"r²SCAN": [1.67, 0.06]}, "top_over_the_lowest_form_eV": {"r²SCAN": 1.67}}], "lowest_route_along_[10-1]": {"hops_in_a_repeat": 4, "repeat_A": {"[10-1]": 5.78, "[-12-1]": 0.0}, "highest_hop": 2, "migration_barrier_eV": {"r²SCAN": 1.67, "PBEsol": 1.67, "RPBE": 1.52}}, "lowest_route_along_[-12-1]": {"hops_in_a_repeat": 4, "repeat_A": {"[10-1]": 2.89, "[-12-1]": 5.01}, "highest_hop": 2, "migration_barrier_eV": {"r²SCAN": 1.67, "PBEsol": 1.67, "RPBE": 1.52}}}], "result": {"in the perfect crystal": {"migration_barrier_eV": {"r²SCAN": 1.98, "PBEsol": 1.91, "RPBE": 1.75}}, "along [10-1]": {"migration_barrier_eV": {"r²SCAN": 1.67, "PBEsol": 1.67, "RPBE": 1.52}}, "along [-12-1]": {"migration_barrier_eV": {"r²SCAN": 1.67, "PBEsol": 1.67, "RPBE": 1.52}}, "segregation_energy_eV_negative_if_bound": {"r²SCAN": -0.68, "PBEsol": -0.71, "RPBE": -0.61}, "easiest_top_over_the_lowest_state_in_the_perfect_crystal_eV": {"r²SCAN": 0.99, "PBEsol": 0.96, "RPBE": 0.91}, "easiest_direction_less_the_perfect_crystal_eV": {"r²SCAN": -0.31, "PBEsol": -0.23, "RPBE": -0.23}, "agreement": "The methods agree on the sign. In r²SCAN, PBEsol and RPBE the migration barrier is lower along the interface. They span 0.08 eV, or 26% of the largest.", "with_the_segregation_energy_counted": {"about": "That difference plus the segregation energy is the change in the activation energy of the flux that this defect carries, while it's dilute and in equilibrium with the perfect crystal. A strongly bound one soon fills its sites, and then gains less. Another defect may carry more.", "easiest_direction_less_the_perfect_crystal_eV": {"r²SCAN": -0.99, "PBEsol": -0.94, "RPBE": -0.84}, "agreement": "The methods agree on the sign. In r²SCAN, PBEsol and RPBE that flux has a lower activation energy along the interface. They span 0.15 eV, or 15% of the largest."}, "log10_rates": {"about": "The common logarithm of (kT/h) exp(−E/kT), per second, with that migration barrier as E. The prefactor is assumed, and entropies and correlation are left out, so it may be off by a few powers of ten. It's for a defect that is already there.", "at_100_C": {"easiest direction": {"r²SCAN": -9.7, "PBEsol": -9.7, "RPBE": -7.6, "spread": 2.1}, "perfect crystal": {"r²SCAN": -13.9, "PBEsol": -12.9, "RPBE": -10.7, "spread": 3.2}}, "at_400_C": {"easiest direction": {"r²SCAN": 0.6, "PBEsol": 0.6, "RPBE": 1.8, "spread": 1.2}, "perfect crystal": {"r²SCAN": -1.7, "PBEsol": -1.2, "RPBE": 0.0, "spread": 1.7}}}}, "structures": {"of": "C as an interstitial, at the interface, relaxed in r²SCAN", "cell_A": [[8.6688, 5.0049, 0.0], [-8.6688, 5.0049, 0.0], [0.0, 0.0, 23.9776]], "interface_at_z_A": 11.99, "symbols": "Sc Al Al Al N N N N Ti Ti Ti Ti Sc Al Al Al N N N N Ti Ti Ti Ti Sc Al Al Al N N N N Ti Ti Ti Ti Sc Al Al Al Sc Al Al Al Sc Al Al Al Sc Al Al Al Sc Al Al Al Ti Ti Ti Ti N N N N Ti Ti Ti Ti N N N N Ti Ti Ti Ti Sc Al Al Al Sc Al Al Al Sc Al Al Al Sc Al Al Al Sc Al Al Al Ti Ti Ti Ti N N N N Ti Ti Ti Ti N N N N Ti Ti Ti Ti Sc Al Al Al Sc Al Al Al Sc Al Al Al Sc Al Al Al Sc Al Al Al Ti Ti Ti Ti N N N N Ti Ti Ti Ti N N N N Ti Ti Ti Ti C", "lowest_form_A": [[1.44, 4.17, 23.0], [0.05, 1.64, 22.81], [-1.45, 4.23, 22.81], [2.84, 1.64, 22.81], [1.44, 0.84, 19.34], [2.9, 3.34, 19.35], [4.33, 0.85, 19.35], [-0.01, 3.34, 19.35], [0.01, 0.01, 20.51], [1.44, 2.5, 20.51], [2.88, 0.01, 20.51], [-1.45, 2.51, 20.58], [-1.45, 9.18, 23.0], [-2.84, 6.65, 22.81], [-4.34, 9.23, 22.81], [-0.05, 6.65, 22.81], [-1.45, 5.84, 19.34], [0.01, 8.34, 19.35], [1.44, 5.85, 19.35], [-2.9, 8.34, 19.35], [-2.88, 5.01, 20.51], [-1.45, 7.5, 20.51], [-0.01, 5.01, 20.51], [-4.34, 7.51, 20.58], [4.33, 9.18, 23.0], [2.94, 6.65, 22.81], [1.44, 9.23, 22.81], [5.73, 6.65, 22.81], [4.33, 5.84, 19.34], [5.79, 8.34, 19.35], [7.22, 5.85, 19.35], [2.88, 8.34, 19.35], [2.9, 5.01, 20.51], [4.33, 7.5, 20.51], [5.77, 5.01, 20.51], [1.44, 7.51, 20.58], [-1.44, 2.51, 1.27], [2.87, 0.02, 1.29], [1.44, 2.48, 1.29], [0.02, 0.02, 1.29], [1.44, 0.84, 3.63], [2.89, 3.34, 3.65], [4.33, 0.84, 3.65], [-0.01, 3.34, 3.65], [1.44, 4.18, 6.02], [-0.01, 1.68, 6.0], [-1.45, 4.18, 6.01], [2.9, 1.68, 6.0], [-1.46, 2.51, 8.4], [0.01, 5.0, 8.37], [1.44, 2.55, 8.35], [2.87, 5.0, 8.37], [1.44, 0.87, 10.58], [2.84, 3.39, 10.86], [4.36, 0.82, 10.84], [0.05, 3.39, 10.86], [2.86, -0.02, 13.16], [-1.44, 2.51, 13.1], [5.75, -0.0, 13.16], [1.44, 2.53, 13.18], [1.44, 4.18, 14.33], [0.0, 1.68, 14.33], [-1.45, 4.17, 14.32], [2.89, 1.68, 14.33], [-0.0, 3.35, 15.56], [4.33, 0.84, 15.55], [2.89, 3.35, 15.56], [1.44, 0.86, 15.58], [1.44, 2.51, 16.84], [-0.0, 0.01, 16.85], [-1.44, 2.51, 16.84], [2.89, 0.01, 16.85], [-0.0, 1.67, 18.12], [1.44, 4.17, 18.12], [2.89, 1.67, 18.12], [-1.45, 4.18, 18.12], [-4.33, 7.51, 1.27], [-0.02, 5.02, 1.29], [-1.44, 7.49, 1.29], [-2.87, 5.02, 1.29], [-1.45, 5.84, 3.64], [0.0, 8.34, 3.65], [1.44, 5.85, 3.65], [-2.9, 8.35, 3.65], [-1.45, 9.18, 6.02], [-2.9, 6.68, 6.01], [-4.34, 9.18, 6.01], [0.0, 6.68, 5.99], [-4.33, 7.52, 8.4], [-2.88, 10.01, 8.37], [-1.45, 7.52, 8.34], [-0.03, 10.0, 8.36], [-1.44, 5.86, 10.65], [-0.05, 8.34, 10.79], [1.44, 5.81, 10.85], [-2.84, 8.38, 10.86], [0.0, 5.02, 13.16], [-4.35, 7.51, 13.1], [2.88, 5.02, 13.16], [-1.45, 7.52, 13.17], [-1.44, 9.17, 14.35], [-2.9, 6.68, 14.32], [-4.33, 9.17, 14.32], [-0.01, 6.68, 14.35], [-2.9, 8.34, 15.56], [1.44, 5.84, 15.56], [-0.02, 8.34, 15.59], [-1.46, 5.84, 15.56], [-1.45, 7.51, 16.84], [-2.9, 5.01, 16.84], [-4.34, 7.51, 16.84], [-0.0, 5.01, 16.84], [-2.89, 6.68, 18.11], [-1.45, 9.18, 18.12], [-0.0, 6.67, 18.12], [-4.34, 9.18, 18.12], [1.45, 7.51, 1.27], [5.76, 5.02, 1.29], [4.33, 7.49, 1.29], [2.91, 5.02, 1.29], [4.33, 5.84, 3.64], [5.78, 8.34, 3.65], [7.22, 5.85, 3.65], [2.88, 8.34, 3.65], [4.33, 9.18, 6.02], [2.88, 6.68, 5.99], [1.44, 9.18, 6.0], [5.78, 6.68, 6.01], [1.44, 7.5, 8.35], [2.92, 10.0, 8.36], [4.33, 7.52, 8.34], [5.76, 10.01, 8.38], [4.32, 5.86, 10.65], [5.73, 8.38, 10.86], [7.19, 5.83, 10.84], [2.94, 8.34, 10.8], [5.8, 5.0, 13.16], [1.44, 7.53, 13.15], [8.7, 4.99, 13.16], [4.34, 7.52, 13.18], [4.33, 9.17, 14.35], [2.9, 6.68, 14.35], [1.44, 9.17, 14.44], [5.79, 6.68, 14.32], [2.91, 8.34, 15.59], [7.23, 5.84, 15.55], [5.79, 8.34, 15.56], [4.34, 5.84, 15.56], [4.34, 7.51, 16.84], [2.89, 5.01, 16.84], [1.44, 7.51, 16.85], [5.78, 5.01, 16.84], [2.89, 6.67, 18.12], [4.34, 9.18, 18.12], [5.77, 6.68, 18.12], [1.44, 9.18, 18.12], [1.44, 9.16, 11.83]], "top_of_the_easiest_route_A": [[1.44, 4.17, 23.0], [0.05, 1.64, 22.81], [-1.45, 4.23, 22.81], [2.84, 1.64, 22.81], [1.44, 0.84, 19.34], [2.9, 3.34, 19.35], [4.33, 0.85, 19.35], [-0.01, 3.34, 19.35], [0.01, 0.01, 20.51], [1.44, 2.5, 20.51], [2.88, 0.01, 20.51], [-1.45, 2.51, 20.58], [-1.45, 9.18, 23.0], [-2.84, 6.65, 22.81], [-4.34, 9.23, 22.81], [-0.05, 6.65, 22.81], [-1.45, 5.84, 19.34], [0.01, 8.34, 19.35], [1.44, 5.85, 19.35], [-2.9, 8.34, 19.35], [-2.88, 5.01, 20.51], [-1.45, 7.5, 20.51], [-0.01, 5.01, 20.51], [-4.34, 7.51, 20.58], [4.33, 9.18, 23.0], [2.94, 6.65, 22.81], [1.44, 9.23, 22.81], [5.73, 6.65, 22.81], [4.33, 5.84, 19.34], [5.79, 8.34, 19.35], [7.22, 5.85, 19.35], [2.88, 8.34, 19.35], [2.9, 5.01, 20.51], [4.33, 7.5, 20.51], [5.77, 5.01, 20.51], [1.44, 7.51, 20.58], [-1.45, 2.46, 1.27], [2.86, -0.03, 1.28], [1.44, 2.44, 1.28], [0.02, -0.03, 1.28], [1.44, 0.77, 3.63], [2.89, 3.27, 3.65], [4.32, 0.77, 3.64], [-0.01, 3.26, 3.65], [1.43, 4.08, 6.01], [-0.01, 1.57, 6.0], [-1.46, 4.07, 6.0], [2.88, 1.58, 6.0], [-1.46, 2.38, 8.38], [-0.01, 4.86, 8.37], [1.42, 2.4, 8.37], [2.85, 4.85, 8.36], [1.5, 0.66, 10.65], [2.82, 3.25, 10.87], [4.3, 0.6, 10.96], [0.06, 3.26, 10.86], [2.91, 0.08, 13.36], [-1.46, 2.51, 13.1], [5.78, 0.01, 13.19], [1.45, 2.52, 13.19], [1.45, 4.19, 14.33], [-0.01, 1.68, 14.33], [-1.44, 4.17, 14.33], [2.9, 1.77, 14.41], [0.0, 3.36, 15.56], [4.35, 0.87, 15.61], [2.89, 3.38, 15.58], [1.43, 0.87, 15.6], [1.44, 2.53, 16.85], [-0.01, 0.01, 16.85], [-1.44, 2.51, 16.84], [2.89, 0.02, 16.86], [-0.0, 1.68, 18.12], [1.44, 4.18, 18.12], [2.89, 1.68, 18.13], [-1.45, 4.18, 18.12], [-4.34, 7.47, 1.27], [-0.02, 4.98, 1.28], [-1.45, 7.45, 1.28], [-2.87, 4.98, 1.28], [-1.46, 5.77, 3.62], [-0.01, 8.27, 3.64], [1.44, 5.77, 3.63], [-2.9, 8.27, 3.65], [-1.45, 9.07, 6.01], [-2.92, 6.58, 6.0], [-4.34, 9.07, 6.01], [-0.02, 6.56, 5.96], [-4.36, 7.36, 8.44], [-2.86, 9.86, 8.35], [-1.48, 7.39, 8.36], [-0.03, 9.87, 8.37], [-1.49, 5.72, 10.65], [-0.07, 8.22, 10.8], [1.42, 5.69, 10.83], [-2.82, 8.27, 10.86], [0.01, 5.01, 13.15], [-4.33, 7.52, 13.11], [2.88, 5.02, 13.15], [-1.43, 7.52, 13.16], [-1.44, 9.19, 14.32], [-2.89, 6.69, 14.34], [-4.33, 9.2, 14.32], [0.01, 6.69, 14.32], [-2.89, 8.36, 15.56], [1.44, 5.86, 15.55], [-0.01, 8.35, 15.58], [-1.44, 5.85, 15.55], [-1.45, 7.52, 16.84], [-2.88, 5.01, 16.84], [-4.33, 7.53, 16.85], [0.0, 5.02, 16.84], [-2.88, 6.68, 18.12], [-1.44, 9.18, 18.12], [-0.0, 6.68, 18.12], [-4.33, 9.19, 18.12], [1.44, 7.47, 1.26], [5.76, 4.98, 1.28], [4.33, 7.45, 1.28], [2.91, 4.98, 1.28], [4.33, 5.77, 3.62], [5.78, 8.27, 3.64], [7.22, 5.77, 3.64], [2.88, 8.27, 3.63], [4.33, 9.07, 5.99], [2.88, 6.56, 5.96], [1.43, 9.08, 5.97], [5.79, 6.57, 5.97], [1.38, 7.35, 8.26], [2.87, 9.86, 8.29], [4.35, 7.33, 8.24], [5.73, 9.85, 8.37], [4.39, 5.66, 10.61], [5.74, 8.23, 10.81], [7.26, 5.7, 10.86], [2.9, 7.92, 10.4], [5.79, 5.02, 13.16], [1.47, 7.56, 13.1], [8.69, 5.0, 13.16], [4.27, 7.59, 13.08], [4.34, 9.19, 14.38], [2.89, 6.71, 14.31], [1.44, 9.19, 14.42], [5.77, 6.7, 14.3], [2.9, 8.35, 15.6], [7.22, 5.85, 15.55], [5.78, 8.35, 15.56], [4.34, 5.87, 15.53], [4.34, 7.52, 16.84], [2.89, 5.03, 16.84], [1.44, 7.52, 16.85], [5.78, 5.02, 16.83], [2.89, 6.68, 18.12], [4.34, 9.18, 18.13], [5.78, 6.68, 18.11], [1.44, 9.19, 18.12], [2.54, 9.07, 11.82]]}, "run_times": ["search for forms and paths on the learned potential PET-MAD (157 atoms): 905 s on 16 vCPUs (AMD EPYC).", "r²SCAN relaxations of forms, paths and saddles in the DFT code, 15 runs (109 to 157 atoms): 155 to 1,948 s each on 8 vCPUs (AMD EPYC, Intel Xeon).", "search for forms and paths on the learned potential PET-MAD, 12 runs (109 to 157 atoms): 2 to 1,370 s each on 8 vCPUs (AMD EPYC, Intel Xeon).", "r²SCAN single point, with a search for lower electronic states, in the DFT code, 4 runs (157 atoms): 41 to 70 s each on one H100.", "PBEsol stresses of the perfect crystal, for its lattice, in the DFT code (4 atoms): 5 s on 16 vCPUs (AMD EPYC).", "PBEsol single point, with a search for lower electronic states, in the DFT code, 2 runs (157 atoms): 27 to 30 s each on one H100.", "RPBE stresses of the perfect crystal, for its lattice, in the DFT code (4 atoms): 5 s on 16 vCPUs (AMD EPYC).", "RPBE single point, with a search for lower electronic states, in the DFT code, 2 runs (157 atoms): 23 to 29 s each on one H100.", "r²SCAN single point, with a search for lower electronic states, in the DFT code (156 atoms): 36 s on one H200.", "PBEsol single point, with a search for lower electronic states, in the DFT code (156 atoms): 19 s on one H200.", "RPBE single point, with a search for lower electronic states, in the DFT code (156 atoms): 25 s on one H200.", "r²SCAN single point, with a search for lower electronic states, in the DFT code, 5 runs (108 to 109 atoms): 342 to 1,072 s each on 8 vCPUs (AMD EPYC, Intel Xeon).", "PBEsol single point, with a search for lower electronic states, in the DFT code, 3 runs (108 to 109 atoms): 115 to 136 s each on 8 vCPUs (AMD EPYC, Intel Xeon).", "RPBE single point, with a search for lower electronic states, in the DFT code, 3 runs (108 to 109 atoms): 118 to 136 s each on 8 vCPUs (AMD EPYC, Intel Xeon)."]}